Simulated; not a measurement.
{"material": "I4/mmm WSi₂(101) on C2/c Y₂GeO₅(20-1)", "family": "metals on semiconductors and insulators", "design": {"substrate": "Y2GeO5", "film": "WSi2", "fit": 1}, "method": "One abrupt interface between two stoichiometric slabs in vacuum, at 0 K, with the film strained to the substrate. Indices are on the axes of each space group's standard setting. Each crystal was relaxed beforehand in r²SCAN+rVV10 in VASP. The learned potential PET-MAD ranked its faces and endings, and with D3 chose the arrangement, and but for magnetic metals and some other magnets set the film's thinning and inner displacements and each slab's far face, which DFT holds as they are. r²SCAN+rVV10 in our DFT code (PAW, 480 eV, dipole correction) relaxed up to 6 Å on each side of the interface, and the same atoms of each slab alone, for up to three pairs of endings. The values are those of the pair with the highest work of separation less the cost of its two cuts, which is the potential's less what the bare slabs gain in DFT. Band edges are those of the unstrained bulk crystals in HSE06, plus any spin–orbit shift from r²SCAN in VASP, lined up by the atoms' potentials in each slab's middle, and followed to the interface along any field there.", "check_against_measurements": {"summary": "The barriers were compared with published measurements on 249 pairs, whatever face was measured and with a pair's two barriers related by its measured gap, and were 0.45 eV off for electrons and 0.53 for holes (root mean square), with the largest misses on wide gaps. Their differences between two substrates under one metal beat predicting none, though for electrons only narrowly without the gaps of over 5 eV, but those between two metals on one substrate didn't: they were 0.44 eV off against 0.38, though 70% of those measured at 0.2 eV or more had the right sign. The works were compared with those of 62 pairs, mostly from liquid drops on ceramics or glass and then raised by 28% (the median by which the solid metals' calculated surface energies exceed their liquids' measured surface tensions), and were 0.76 J/m² too high on average, most of all on nitrides, SiC and diamond, and their differences were worse than predicting none (1.04 against 0.54 J/m²). The dipole is unchecked. Where two metals' barriers were calculated to differ by 0.65 eV or more, the measured difference was typically a third of that, so a ranking of metals is the calculation's, and may not hold in real contacts. The 25 electron barriers that were calculated at 0.6 eV or less, with 1.5 eV or more for holes, were 0.5 eV too low on average. About a fifth of the library was added after this comparison: most of its magnets, ordered alloys and semimetals, every crystal of over 24 atoms, and those with Pr, Nd or a noble gas. Eleven electron barriers with those metals, seven of them Cr's, were then 0.77 eV off, or 0.43 without Cr on BN, which was 2.2 eV too low. Three more were stopped unfinished.", "properties": {"electron barrier": {"bar": "missed, with an error in a change of substrate of 0.63 eV, against a bar of 0.40 and 1.31 for predicting no change", "least_change_taken_as_resolved": "0.65 eV"}, "hole barrier": {"bar": "missed, with an error in a change of substrate of 0.80 eV, against a bar of 0.40 and 1.71 for predicting no change", "least_change_taken_as_resolved": "0.8 eV"}}, "failed": {"a barrier's change between two metals on one substrate": "an error of 0.44 eV, against a bar of 0.40 and 0.38 for predicting no change", "work of separation": "an error in a change of 1.04 J/m², against a bar of 0.45 and 0.54 for predicting no change"}}, "known_limit": "Against measurements of liquid metals on crystals with a gap, this method's works of separation did worse than predicting no change. They are those of ideal, clean faces, and can be many times the measured ones, above all on diamond, SiC and nitrides. Our DFT code often warns that a k-mesh, which is shifted off Γ, lacks the crystal's symmetry. For 107 bulk crystals with that warning, the HSE06 gaps were within 0.1 eV of VASP's. Its effect on the slabs is untested.", "warnings": ["Only those faces of Y₂GeO₅ that have small cells were tried, so it may have one of lower energy.", "Nothing tests how far the two crystals would react in time, or whether this interface could be grown. Other faces, endings or oxygen contents can give very different values."], "substrate": {"formula": "Y2GeO5", "space_group": "C2/c", "lattice_lengths_A": [14.874, 6.804, 10.409], "face": "(20-1)", "cells_in_the_ending": 1, "outer_planes_before_relaxing": "O, YO at 1.2 Å, YGeO at 1.5 Å, O₂ at 1.8 Å", "on_the_relaxed_bare_face": "each element's outermost atom lies at a depth of 0.0 Å for O, 1.1 Å for Y and 1.2 Å for Ge", "hse06_gap_eV": 5.86, "r2scan_rvv10_gap_without_spin_orbit_coupling_eV": 4.73, "spin_orbit_coupling_included": true, "bare_ionisation_energy_eV": 7.55, "bare_electron_affinity_eV": 1.69}, "film": {"formula": "WSi2", "space_group": "I4/mmm", "lattice_lengths_A": [3.204, 3.204, 7.795], "face": "(101)", "cells_in_the_ending": 1, "outer_planes_before_relaxing": "Si, W at 1.0 Å, Si at 2.0 Å, Si at 3.0 Å", "on_the_relaxed_bare_face": "each element's outermost atom lies at a depth of 0.0 Å for Si and 0.9 Å for W", "note": "The lattice lengths are the unstrained crystal's, and the bare levels the strained film's.", "bare_work_function_eV": 5.17}, "fit": "9 cells of WSi₂(101) on 2 of Y₂GeO₅(20-1), with [010] along [112], in 123.1 Å² and 268 atoms; the film is strained by +0.8% and +0.4% in the plane and −0.1% along its normal", "values": {"electron_barrier_eV": 1.46, "hole_barrier_eV": 4.4, "work_of_separation_J_per_m2": 1.14, "shortest_distance_across_A": 1.72, "interface_dipole_eV": 2.02}, "standard_errors": {}, "definitions": {"electron_barrier_eV": "The substrate's conduction edge less the Fermi level.", "hole_barrier_eV": "The Fermi level less the substrate's valence edge.", "work_of_separation_J_per_m2": "The energy to part the interface into two relaxed slabs, with the film still strained.", "shortest_distance_across_A": "The shortest distance between an atom of the substrate and one of the film.", "interface_dipole_eV": "How far joining raises the film's levels against the substrate's, from where a common vacuum level puts them."}, "search": ["the learned potential PET-MAD, with D3's dispersion, relaxed 32 placings, and has a work of separation of 1.17 J/m² for this one", "Y₂GeO₅ ends, before relaxing and in one cell of its face, in O, YO at 1.2 Å, YGeO at 1.5 Å, O₂ at 1.8 Å", "WSi₂ ends, before relaxing and in one cell of its face, in Si, W at 1.0 Å, Si at 2.0 Å, Si at 3.0 Å"], "other_endings": [], "bonding": "shortest distance across 1.72 Å (Si–O, the film's atom first); contacts within 1.17 times their covalent radii and 0.7 Å of both atoms' shortest: Si–O 3.3 per nm² at 1.72–1.80 Å, W–O 1.6 per nm² at 2.32–2.33 Å, Si–Y 3.3 per nm² at 2.78–3.38 Å, W–Y 1.6 per nm² at 3.25–3.40 Å", "structure": {"cell_A": [[3.402, 9.044, 0.0], [-13.607, 0.0, 0.0], [0.0, 0.0, 43.2]], "symbols": "O O Y O Y Ge O O O O Ge Y O Y O O O O Y O Y Ge O O O O Ge Y O Y O O O O Y O Y Ge O O O O Ge Y O Y O O O O Y O Y Ge O O O O Ge Y O Y O O O O Y O Y Ge O O O O Ge Y O Y O O O O Y O Y Ge O O O O Ge Y O Y O O O O Y O Y Ge O O O O Ge Y O Y O O O O Y O Y Ge O O O O Ge Y O Y O O O O Y O Y Ge O O O O Ge Y O Y O O O O Y O Y Ge O O O O Ge Y O Y O O Si W Si Si W Si Si W Si Si W Si Si W Si Si W Si Si W Si Si W Si Si W Si Si W Si Si W Si Si W Si Si W Si Si W Si Si W Si Si W Si Si W Si Si W Si Si W Si Si W Si Si W Si Si W Si Si W Si Si W Si Si W Si Si W Si Si W Si Si W Si Si W Si Si W Si Si W Si Si W Si Si W Si Si W Si Si W Si Si W Si", "substrate_atoms": 160, "positions_from_the_learned_potential_A": [[-6.5, 5.42, 6.72], [-0.33, 1.49, 7.45], [-5.04, 0.9, 7.82], [-5.03, 3.17, 7.86], [-7.15, 3.69, 7.97], [-6.15, 6.6, 7.92], [-2.48, 4.53, 8.28], [-7.28, 7.99, 7.82], [-3.21, 1.7, 8.86], [-6.83, 5.78, 9.38], [-3.66, 3.41, 8.92], [-2.22, 6.67, 8.97], [-4.57, 7.18, 8.49], [-1.38, 0.47, 9.04], [-9.39, 8.91, 9.43], [-0.85, 2.58, 9.95], [-4.25, 3.97, 10.46], [-2.75, 6.58, 11.01], [-5.13, 5.99, 11.18], [-4.8, 8.64, 11.31], [-9.34, 8.83, 11.64], [-7.43, 2.99, 11.61], [-3.93, 0.81, 11.81], [-6.72, 4.54, 11.98], [-6.79, 7.14, 12.26], [-6.31, 1.87, 12.32], [-6.16, 8.76, 12.47], [-4.29, 2.92, 12.48], [-2.03, 3.1, 12.68], [-8.56, 5.7, 12.8], [-4.07, 5.16, 13.02], [-9.15, 7.79, 13.6], [-2.35, 0.21, 14.08], [-4.07, 2.84, 14.67], [-1.75, 2.3, 14.88], [-2.03, 4.9, 15.01], [-4.29, 5.08, 15.2], [-9.56, 8.29, 15.21], [-6.31, 6.13, 15.36], [-6.79, 0.86, 15.42], [-6.82, 3.41, 15.9], [-3.89, 7.19, 15.95], [-7.45, 5.03, 16.1], [-5.91, 8.24, 16.11], [-8.17, 8.42, 16.31], [-5.05, 1.97, 16.43], [-2.73, 1.44, 16.65], [-4.46, 4.07, 17.24], [-7.86, 5.52, 17.71], [-6.13, 8.16, 18.3], [-8.45, 7.62, 18.52], [-4.77, 1.17, 18.64], [-2.51, 1.35, 18.84], [-4.05, 4.56, 18.85], [-7.29, 2.41, 19.0], [-3.39, 6.16, 19.07], [-3.36, 8.72, 19.52], [-2.92, 3.47, 19.64], [-6.16, 1.3, 19.75], [-7.69, 4.51, 19.73], [-5.43, 4.69, 19.96], [-5.14, 7.28, 20.0], [-7.52, 6.74, 20.33], [-2.47, 0.31, 20.84], [-5.8, 1.8, 21.38], [-7.37, 4.47, 22.0], [-5.22, 3.9, 22.16], [-5.42, 6.57, 22.23], [-7.72, 6.68, 22.46], [-2.72, 0.87, 22.46], [-2.76, 7.78, 22.61], [-3.63, 2.36, 22.78], [-3.34, 5.1, 22.97], [-7.34, 8.81, 22.97], [-3.99, 6.72, 23.23], [-5.78, 0.79, 23.5], [-1.2, 1.4, 23.15], [-1.82, 3.55, 23.52], [-6.33, 2.95, 24.03], [-4.45, 7.3, 24.82], [0.3, 5.42, 6.72], [-7.13, 1.49, 7.45], [-11.85, 0.9, 7.82], [-11.83, 3.17, 7.86], [-0.34, 3.69, 7.97], [0.66, 6.6, 7.92], [-9.28, 4.53, 8.28], [-0.47, 7.99, 7.82], [-10.02, 1.7, 8.86], [-0.02, 5.78, 9.38], [-10.46, 3.41, 8.92], [-9.03, 6.67, 8.97], [2.24, 7.18, 8.49], [-8.19, 0.47, 9.04], [-2.59, 8.91, 9.43], [-7.65, 2.58, 9.95], [-11.06, 3.97, 10.46], [-9.56, 6.58, 11.01], [1.68, 5.99, 11.18], [2.0, 8.64, 11.31], [-2.54, 8.83, 11.64], [-0.63, 2.99, 11.61], [-10.73, 0.81, 11.81], [0.08, 4.54, 11.98], [0.01, 7.14, 12.26], [0.49, 1.87, 12.32], [0.65, 8.76, 12.47], [-11.1, 2.92, 12.48], [-8.84, 3.1, 12.68], [-1.75, 5.7, 12.8], [-10.88, 5.16, 13.02], [-2.35, 7.79, 13.6], [-9.15, 0.21, 14.08], [-10.88, 2.84, 14.67], [-8.56, 2.3, 14.88], [-8.84, 4.9, 15.01], [-11.1, 5.08, 15.2], [-2.75, 8.29, 15.21], [0.49, 6.13, 15.36], [0.01, 0.86, 15.42], [-0.01, 3.41, 15.9], [-10.7, 7.19, 15.95], [-0.65, 5.03, 16.1], [0.89, 8.24, 16.11], [-1.37, 8.42, 16.31], [-11.86, 1.97, 16.43], [-9.54, 1.44, 16.65], [-11.26, 4.07, 17.24], [-1.05, 5.52, 17.71], [0.67, 8.16, 18.3], [-1.65, 7.62, 18.52], [-11.57, 1.17, 18.64], [-9.31, 1.35, 18.84], [-10.85, 4.56, 18.85], [-0.49, 2.41, 19.0], [-10.22, 6.18, 19.06], [-10.18, 8.75, 19.59], [-9.73, 3.48, 19.63], [-12.95, 1.32, 19.74], [-0.88, 4.51, 19.74], [1.37, 4.68, 19.94], [1.65, 7.3, 20.01], [-0.68, 6.71, 20.34], [-9.07, 0.28, 20.78], [-12.51, 1.86, 21.34], [-0.5, 4.41, 22.04], [-11.76, 3.86, 22.05], [1.43, 6.43, 22.21], [-0.8, 6.66, 22.49], [-9.45, 0.78, 22.38], [-9.76, 7.8, 22.74], [-10.02, 2.44, 22.37], [-9.87, 5.13, 22.85], [-0.3, 8.72, 23.29], [-10.81, 6.55, 23.27], [-12.69, 0.84, 23.36], [-8.06, 0.97, 23.42], [-8.52, 3.41, 23.59], [-12.09, 2.88, 24.17], [2.24, 6.21, 24.91], [-0.16, 0.17, 36.48], [-8.06, 8.34, 35.55], [-12.58, 1.44, 34.65], [-1.25, 0.58, 33.67], [-9.18, 8.76, 32.64], [-0.09, 1.87, 31.68], [-11.45, 1.02, 30.69], [-0.1, 0.15, 29.73], [-8.02, 8.33, 28.72], [-12.56, 1.48, 27.68], [-8.0, 6.6, 26.84], [-9.12, 8.7, 25.98], [-9.23, 0.17, 36.48], [-3.53, 8.34, 35.55], [-8.04, 1.44, 34.65], [-10.32, 0.58, 33.67], [-4.64, 8.76, 32.64], [-9.16, 1.87, 31.68], [-6.91, 1.01, 30.69], [-9.17, 0.15, 29.72], [-3.48, 8.31, 28.7], [-8.02, 1.45, 27.72], [-3.51, 6.6, 26.83], [-4.56, 8.82, 25.79], [0.97, 3.19, 36.48], [-10.33, 2.31, 35.55], [-11.44, 4.46, 34.65], [-0.11, 3.6, 33.67], [-11.44, 2.73, 32.64], [1.04, 4.88, 31.68], [-10.32, 4.02, 30.68], [1.04, 3.16, 29.71], [-10.29, 2.29, 28.67], [-11.46, 4.42, 27.68], [-10.29, 0.55, 26.81], [-11.34, 2.71, 25.71], [-4.7, 0.17, 36.48], [1.01, 8.34, 35.55], [-3.51, 1.44, 34.65], [-5.78, 0.58, 33.67], [-0.1, 8.76, 32.64], [-4.63, 1.87, 31.68], [-2.37, 1.01, 30.7], [-4.64, 0.14, 29.74], [1.03, 8.31, 28.72], [-3.53, 1.4, 27.79], [1.04, 6.62, 26.81], [-0.06, 8.76, 25.88], [-8.1, 3.19, 36.48], [-5.8, 2.31, 35.55], [-6.91, 4.46, 34.65], [-9.18, 3.6, 33.67], [-6.91, 2.73, 32.64], [-8.03, 4.88, 31.68], [-5.77, 4.02, 30.7], [-8.04, 3.16, 29.72], [-5.76, 2.29, 28.72], [-6.9, 4.43, 27.78], [-5.75, 0.55, 26.8], [-6.63, 2.75, 25.76], [2.11, 6.2, 36.48], [-9.2, 5.33, 35.55], [-10.31, 7.47, 34.65], [1.02, 6.61, 33.67], [-10.31, 5.75, 32.64], [2.18, 7.9, 31.68], [-9.18, 7.04, 30.7], [2.17, 6.17, 29.72], [-9.15, 5.29, 28.71], [-10.31, 7.46, 27.77], [-9.13, 3.56, 26.77], [-10.13, 5.67, 26.0], [-3.56, 3.19, 36.48], [-1.26, 2.31, 35.55], [-2.37, 4.46, 34.65], [-4.65, 3.6, 33.67], [-2.37, 2.73, 32.64], [-3.49, 4.88, 31.68], [-1.24, 4.03, 30.7], [-3.5, 3.16, 29.75], [-1.22, 2.3, 28.73], [-2.33, 4.54, 27.72], [-1.22, 0.56, 26.85], [-2.37, 2.67, 26.11], [-6.96, 6.2, 36.48], [-4.66, 5.33, 35.55], [-5.77, 7.47, 34.65], [-8.05, 6.61, 33.67], [-5.77, 5.75, 32.64], [-6.9, 7.9, 31.68], [-4.64, 7.05, 30.7], [-6.91, 6.18, 29.74], [-4.61, 5.34, 28.75], [-5.75, 7.46, 27.7], [-4.58, 3.62, 26.91], [-5.82, 5.57, 25.91], [-2.43, 6.2, 36.48], [-0.13, 5.33, 35.55], [-1.24, 7.47, 34.65], [-3.51, 6.61, 33.67], [-1.24, 5.75, 32.64], [-2.36, 7.9, 31.68], [-0.11, 7.04, 30.7], [-2.36, 6.18, 29.73], [-0.08, 5.32, 28.7], [-1.24, 7.42, 27.68], [-0.13, 3.61, 26.84], [-1.15, 5.72, 25.73]], "relaxed_positions_A": [[-6.5, 5.42, 6.72], [-0.33, 1.49, 7.45], [-5.04, 0.9, 7.82], [-5.03, 3.17, 7.86], [-7.15, 3.69, 7.97], [-6.15, 6.6, 7.92], [-2.48, 4.53, 8.28], [-7.28, 7.99, 7.82], [-3.21, 1.7, 8.86], [-6.83, 5.78, 9.38], [-3.66, 3.41, 8.92], [-2.22, 6.67, 8.97], [-4.57, 7.18, 8.49], [-1.38, 0.47, 9.04], [-9.39, 8.91, 9.43], [-0.85, 2.58, 9.95], [-4.25, 3.97, 10.46], [-2.75, 6.58, 11.01], [-5.13, 5.99, 11.18], [-4.8, 8.64, 11.31], [-9.34, 8.83, 11.64], [-7.43, 2.99, 11.61], [-3.93, 0.81, 11.81], [-6.72, 4.54, 11.98], [-6.79, 7.14, 12.26], [-6.31, 1.87, 12.32], [-6.16, 8.76, 12.47], [-4.29, 2.92, 12.48], [-2.03, 3.1, 12.68], [-8.56, 5.7, 12.8], [-4.07, 5.16, 13.02], [-9.15, 7.79, 13.6], [-2.35, 0.21, 14.08], [-4.07, 2.84, 14.67], [-1.75, 2.3, 14.88], [-2.03, 4.9, 15.01], [-4.29, 5.08, 15.2], [-9.56, 8.29, 15.21], [-6.31, 6.13, 15.36], [-6.79, 0.86, 15.42], [-6.82, 3.41, 15.9], [-3.89, 7.19, 15.95], [-7.45, 5.03, 16.1], [-5.91, 8.24, 16.11], [-8.17, 8.42, 16.31], [-5.05, 1.97, 16.43], [-2.73, 1.44, 16.65], [-4.46, 4.07, 17.24], [-7.86, 5.52, 17.71], [-6.13, 8.16, 18.3], [-8.45, 7.62, 18.52], [-4.77, 1.17, 18.64], [-2.51, 1.35, 18.84], [-4.05, 4.56, 18.85], [-7.29, 2.41, 19.0], [-3.41, 6.18, 19.03], [-3.38, 8.73, 19.49], [-2.9, 3.48, 19.6], [-6.16, 1.3, 19.75], [-7.69, 4.5, 19.76], [-5.42, 4.69, 19.96], [-5.15, 7.29, 20.03], [-7.53, 6.74, 20.3], [-2.44, 0.33, 20.81], [-5.81, 1.82, 21.36], [-7.39, 4.46, 21.98], [-5.24, 3.91, 22.19], [-5.47, 6.59, 22.24], [-7.77, 6.68, 22.45], [-2.72, 0.89, 22.42], [-2.82, 7.79, 22.51], [-3.63, 2.39, 22.71], [-3.37, 5.12, 22.91], [-7.37, 8.8, 22.95], [-4.02, 6.74, 23.2], [-5.81, 0.78, 23.44], [-1.21, 1.44, 23.1], [-1.88, 3.58, 23.53], [-6.34, 2.93, 24.03], [-4.33, 7.32, 24.82], [0.3, 5.42, 6.72], [-7.13, 1.49, 7.45], [-11.85, 0.9, 7.82], [-11.83, 3.17, 7.86], [-0.34, 3.69, 7.97], [0.66, 6.6, 7.92], [-9.28, 4.53, 8.28], [-0.47, 7.99, 7.82], [-10.02, 1.7, 8.86], [-0.02, 5.78, 9.38], [-10.46, 3.41, 8.92], [-9.03, 6.67, 8.97], [2.24, 7.18, 8.49], [-8.19, 0.47, 9.04], [-2.59, 8.91, 9.43], [-7.65, 2.58, 9.95], [-11.06, 3.97, 10.46], [-9.56, 6.58, 11.01], [1.68, 5.99, 11.18], [2.0, 8.64, 11.31], [-2.54, 8.83, 11.64], [-0.63, 2.99, 11.61], [-10.73, 0.81, 11.81], [0.08, 4.54, 11.98], [0.01, 7.14, 12.26], [0.49, 1.87, 12.32], [0.65, 8.76, 12.47], [-11.1, 2.92, 12.48], [-8.84, 3.1, 12.68], [-1.75, 5.7, 12.8], [-10.88, 5.16, 13.02], [-2.35, 7.79, 13.6], [-9.15, 0.21, 14.08], [-10.88, 2.84, 14.67], [-8.56, 2.3, 14.88], [-8.84, 4.9, 15.01], [-11.1, 5.08, 15.2], [-2.75, 8.29, 15.21], [0.49, 6.13, 15.36], [0.01, 0.86, 15.42], [-0.01, 3.41, 15.9], [-10.7, 7.19, 15.95], [-0.65, 5.03, 16.1], [0.89, 8.24, 16.11], [-1.37, 8.42, 16.31], [-11.86, 1.97, 16.43], [-9.54, 1.44, 16.65], [-11.26, 4.07, 17.24], [-1.05, 5.52, 17.71], [0.67, 8.16, 18.3], [-1.65, 7.62, 18.52], [-11.57, 1.17, 18.64], [-9.31, 1.35, 18.84], [-10.85, 4.56, 18.85], [-0.49, 2.41, 19.0], [-10.24, 6.19, 19.03], [-10.17, 8.74, 19.58], [-9.71, 3.48, 19.58], [-12.95, 1.32, 19.75], [-0.87, 4.51, 19.76], [1.38, 4.67, 19.95], [1.65, 7.31, 20.04], [-0.67, 6.72, 20.31], [-9.14, 0.29, 20.76], [-12.53, 1.88, 21.34], [-0.53, 4.41, 22.03], [-11.83, 3.89, 22.12], [1.4, 6.43, 22.23], [-0.84, 6.67, 22.49], [-9.51, 0.79, 22.38], [-9.8, 7.84, 22.71], [-10.14, 2.44, 22.44], [-9.89, 5.14, 22.8], [-0.35, 8.74, 23.15], [-10.82, 6.57, 23.27], [-12.71, 0.86, 23.39], [-8.06, 1.03, 23.31], [-8.53, 3.39, 23.59], [-12.2, 2.93, 24.31], [2.29, 6.17, 24.91], [-0.15, 0.14, 36.5], [-8.05, 8.31, 35.57], [-12.56, 1.41, 34.67], [-1.23, 0.56, 33.69], [-9.16, 8.73, 32.66], [-0.08, 1.84, 31.7], [-11.43, 0.98, 30.7], [-0.08, 0.12, 29.74], [-8.01, 8.3, 28.72], [-12.53, 1.44, 27.68], [-7.96, 6.54, 26.84], [-9.06, 8.66, 25.99], [-9.22, 0.14, 36.5], [-3.51, 8.31, 35.57], [-8.03, 1.41, 34.67], [-10.3, 0.56, 33.69], [-4.62, 8.73, 32.66], [-9.15, 1.84, 31.7], [-6.89, 0.97, 30.7], [-9.15, 0.11, 29.73], [-3.47, 8.28, 28.73], [-7.99, 1.43, 27.74], [-3.46, 6.58, 26.85], [-4.52, 8.78, 25.86], [0.99, 3.16, 36.5], [-10.32, 2.28, 35.57], [-11.43, 4.43, 34.67], [-0.1, 3.57, 33.69], [-11.43, 2.7, 32.66], [1.06, 4.85, 31.7], [-10.3, 3.99, 30.69], [1.05, 3.13, 29.73], [-10.28, 2.27, 28.7], [-11.42, 4.39, 27.69], [-10.24, 0.53, 26.83], [-11.28, 2.67, 25.75], [-4.68, 0.14, 36.5], [1.02, 8.31, 35.57], [-3.49, 1.41, 34.67], [-5.77, 0.56, 33.69], [-0.09, 8.73, 32.66], [-4.61, 1.84, 31.7], [-2.35, 0.98, 30.71], [-4.62, 0.11, 29.76], [1.05, 8.29, 28.73], [-3.49, 1.37, 27.81], [1.09, 6.57, 26.85], [-0.03, 8.75, 25.94], [-8.08, 3.16, 36.5], [-5.78, 2.28, 35.57], [-6.89, 4.43, 34.67], [-9.17, 3.57, 33.69], [-6.89, 2.7, 32.66], [-8.01, 4.85, 31.7], [-5.76, 4.0, 30.71], [-8.02, 3.12, 29.74], [-5.74, 2.26, 28.73], [-6.88, 4.38, 27.78], [-5.7, 0.52, 26.83], [-6.61, 2.72, 25.76], [2.12, 6.17, 36.5], [-9.18, 5.3, 35.57], [-10.29, 7.44, 34.67], [1.04, 6.59, 33.69], [-10.29, 5.72, 32.66], [2.19, 7.87, 31.7], [-9.16, 7.01, 30.7], [2.18, 6.14, 29.74], [-9.14, 5.27, 28.73], [-10.28, 7.42, 27.76], [-9.09, 3.52, 26.79], [-10.1, 5.64, 26.0], [-3.55, 3.16, 36.5], [-1.24, 2.28, 35.57], [-2.36, 4.43, 34.67], [-4.63, 3.57, 33.69], [-2.36, 2.7, 32.66], [-3.48, 4.85, 31.7], [-1.22, 3.99, 30.71], [-3.48, 3.13, 29.75], [-1.2, 2.27, 28.73], [-2.3, 4.49, 27.71], [-1.16, 0.52, 26.86], [-2.33, 2.6, 26.09], [-6.95, 6.17, 36.5], [-4.65, 5.3, 35.57], [-5.76, 7.44, 34.67], [-8.03, 6.59, 33.69], [-5.76, 5.72, 32.66], [-6.88, 7.87, 31.7], [-4.62, 7.01, 30.71], [-6.89, 6.15, 29.74], [-4.59, 5.31, 28.74], [-5.72, 7.43, 27.7], [-4.53, 3.56, 26.9], [-5.76, 5.56, 25.97], [-2.41, 6.17, 36.5], [-0.11, 5.3, 35.57], [-1.22, 7.44, 34.67], [-3.5, 6.59, 33.69], [-1.22, 5.72, 32.66], [-2.35, 7.87, 31.7], [-0.09, 7.0, 30.71], [-2.34, 6.14, 29.76], [-0.07, 5.29, 28.71], [-1.21, 7.39, 27.69], [-0.07, 3.58, 26.83], [-1.1, 5.7, 25.71]], "largest_force_eV_per_A": 0.069}, "run_times": ["structure search with the learned potential PET-MAD and D3 (268 atoms): 890 s on 16 vCPUs (AMD EPYC).", "r²SCAN+rVV10 potentials and edges of a bulk crystal in our DFT code (32 atoms): 24 s on 16 vCPUs (Intel Xeon).", "HSE06 band edges of a bulk crystal in our DFT code (32 atoms): 8 s on 60 vCPUs (AMD EPYC).", "r²SCAN+rVV10 relaxation of a slab in our DFT code, 3 runs (108 to 268 atoms): 141 to 1,455 s each on 16 vCPUs (AMD EPYC, Intel Xeon).", "r²SCAN+rVV10 single point of a slab in our DFT code (268 atoms): 348 s on 60 vCPUs (AMD EPYC).", "r²SCAN+rVV10 single point of a slab in our DFT code, 2 runs (108 to 160 atoms): 128 to 339 s each on 16 vCPUs (Intel Xeon)."]}